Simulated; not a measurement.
{"formula": "Pt2RhS4", "space_group": "Imma", "property": "orbital make-up of the electronic states", "method": {"name": "r²SCAN, with Löwdin's projections of the states", "program": "our DFT code", "known_error": "In our tests on 61 crystals, our DFT code and VASP agreed within 0.05 eV on a centre and 1 point on a share nine times in ten, but another choice of orbitals often changes a share by 10 to 60% of itself, and typically moves a centre by 0.1 eV, or by 0.3 for an early metal's d and 0.7 for a metal's p."}, "notes": ["Our DFT code projects the states on free atoms' orbitals, made orthogonal by Löwdin's method, and our own script averages over energy, so counts and shares are approximate.", "A shell's centre is the mean energy of the middle 80% of its filled states, over all its element's atoms, and its marks are the means around their 10% and 90% points. Its count includes its share of the bonds, so a formally empty shell has one too.", "Energies are from the Fermi level, and states are counted down to −12 eV, or −17 for S 3p. A shell may have gaps between its marks, so its centre is a mean and needn't be a level. Weight in a distant band can pull a mark far out, and the centre too.", "Densities of states are of both spins, and are converged to about 5%, except beside narrow peaks and in dips. Those at the Fermi level are averaged over about 0.1 eV, so beside a steep edge they take in its tail.", "The rest of the states lies in shells that aren't named, such as most elements' outer s, or in no orbital, as between the atoms. Most metals' empty p shells aren't projected on, so their neighbours' counts and shares take in part of that weight.", "These states are calculated without spin–orbit coupling, which would split Pt 5d."], "structure": {"cell": {"a": 7.068, "b": 6.986, "c": 9.932}, "sites": [["Pt", "4c", 0.25, 0.25, 0.25], ["Pt", "4e", 0, 0.25, 0.6221], ["Rh", "4a", 0, 0, 0], ["S", "8h", 0, 0.0172, 0.2388], ["S", "8i", 0.2271, 0.25, 0.0086]], "relaxed_in": "r²SCAN", "starting_structure": "a guess, made by putting other elements into another crystal's structure, and relaxing or resizing it with learned potentials"}, "values": {"filled_shells": {"Pt 5d": {"electrons_per_atom": 8.5, "centre_eV": -3.83, "lower_mark_eV": -6.6, "upper_mark_eV": -1.2}, "Rh 4d": {"electrons_per_atom": 7.9, "centre_eV": -3.01, "lower_mark_eV": -6.0, "upper_mark_eV": -1.1}, "S 3p": {"electrons_per_atom": 4.4, "centre_eV": -4.76, "lower_mark_eV": -7.2, "upper_mark_eV": -1.1}}, "states_at_the_fermi_level_per_eV_per_atom": 0.52, "mean_states_per_eV_per_atom_in_ranges_from_the_fermi_level": {"−1.5 to 0 eV": 0.59, "−0.3 to 0 eV": 0.49, "0 to 0.3 eV": 0.39, "0 to 1.5 eV": 0.32}, "shares_at_the_fermi_level_percent": {"S 3p": 48, "Pt 5d": 32, "Rh 4d": 13, "the rest": 8}, "states_at_the_fermi_level_per_eV_per_atom_of_its_element": {"Pt 5d": 0.57, "Rh 4d": 0.46, "S 3p": 0.44}}, "ground_state": {"method": "r²SCAN", "program": "our DFT code", "energy_above_hull_meV_per_atom": 100, "magnetic_order": "none"}, "notes_on_the_results": {"notes": ["Within 1.5 eV of the Fermi level the density of states, per eV and atom and averaged over about 0.1 eV, is highest (0.91) at the upper end of that range. Within 1.5 eV of the Fermi level it is lowest (0.011) at +0.60 eV."]}, "run_times": {"this_property": ["Our DFT code, r²SCAN single point with density of states (14 atoms, 7×7×7 k-mesh, 13×13×13 k-mesh for the density of states): 61 s on 16 vCPUs (Intel Xeon)."]}}